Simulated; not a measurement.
{"reaction": "SiCl4 + CH3CH2OH → SiCl3OCH2CH3 + HCl", "what": "Protolysis in the gas: the CH3CH2O of CH3CH2OH takes the place of Cl on Si, and that leaves with its H.", "about": "One reaction of two uncharged molecules in the gas. The first is a precursor for atomic layer or chemical vapour deposition, a fragment of one or the product of its earlier exchanges, and the other a co-reactant, etchant, by-product or radical that it may meet. Such reactions run where doses overlap, and are only analogues of those on a surface. The reaction was listed by rule, so the same pair may react faster in another way, and its molecules may never have been made. Each is taken as a monomer, though some, such as BH3 and many of Al's, dimerise. Formulas show which atoms are joined, and no multiple bonds.", "method": {"program": "PySCF 2.15.1, in Gaussian basis sets with density fitting. Elements beyond Kr have scalar-relativistic core potentials, and lighter ones no relativity.", "search": "The learned potential OrbMol-v2 searched each molecule's shapes, conformers and spins. It sought the path from random guesses with the bonds half made, and by drawing the free molecules together, and followed each saddle down on both sides. Isomers of one complex are taken to interconvert freely.", "structures": "The lowest few forms of each molecule and the lowest path's saddles were relaxed in ωB97X-D3(BJ), in def2-TZVP with def2-SVP on C and H. So were that path's intermediates, and the reactants' complex and the deepest one where the potential binds them by over 34 kJ/mol, in one whole spin. That functional also gave the harmonic vibrations (by finite differences), the dipoles, the Mayer bond orders and the Hirshfeld charges, whose free atoms are spherical, spin-restricted Hartree–Fock ones.", "energies": "Single points on those structures in def2-TZVPD, with no counterpoise correction. ωB97M-V is the main method, and each molecule has the spin that is lowest in it. Open shells are unrestricted, and so is a singlet saddle, pair's complex or molecule with a partly filled d shell, where ωB97X-D3(BJ) finds that lower. Those states were tested for stability only in that functional, from which the others start. The d⁰ molecules of Cr, Ru and Os were tested too, unless a doubt says otherwise, but are taken as open shells only where all four functionals prefer that by 8 kJ/mol or more, since exact exchange favours it. Other singlet molecules are restricted and untested. r²SCAN has no exact exchange, and usually puts barriers too low. Spin–orbit coupling is left out, but for the levels of free O, OH and halogen atoms, which are from separate first-order PBE0 runs in our DFT code.", "CCSD(T)": "On restricted Hartree–Fock orbitals with a frozen core, in def2-TZVPP, plus MP2's change on going to def2-QZVPP. It isn't extrapolated to a complete basis. Transition metals' outer s and p shells, and the d shells of Ga to Br and In to I, are correlated in these valence bases with no counterpoise correction, which overbinds their saddles and complexes (by up to 26 kJ/mol, or 39%, in a few tests in MP2).", "thermal_terms": "Ideal gases at 1 bar, of rigid rotors with unscaled harmonic vibrations, each in one conformer. The entropy of modes under about 100 cm⁻¹ is damped by Grimme's formula. All the methods share these terms.", "rates": "Transition-state theory from the free reactants over each saddle, with Eckart's tunnelling. That is in series with their meeting, as hard spheres 5 Å across, and with the products' parting, by detailed balance with such a meeting (or for a single product, with its falling apart at kT/h). They're forward rates, in the limit of high pressure, with any complex in a steady state. An error of 10 kJ/mol changes one eightfold at 300 °C. The shared entropies' error can be tenfold too, and isn't in the spread."}, "known_errors": ["Against measurements on small molecules, ωB97M-V missed three of our five marks. Its reaction enthalpies are off by 7 kJ/mol on average (8%) in 27 cases with no transition metal, which passed, and by 20 (24%) in 14 with one, which missed. Its 16 rates of abstraction are off threefold on average, which passed. Its 12 other rates are off twentyfold, and their changes between like cases by 106%, which missed. The worst are its only two of transition metals: Ti(NMe2)4 with NH3 is ten million times too slow, for no known reason, and Fe(CO)4 with H2, which changes spin, 20,000 times too fast. Its 20 activation energies are off by 7 kJ/mol (42%), which missed. In that order CCSD(T), which lacks that Ti case, is off by 6%, 16%, elevenfold, eightfold and 21%. Four more cases have no calculated rate. Nearly all the rates are of silanes and germanes, and none is of Mo, W, Ru, Rh or Ir, nor of an exchange between centres, a silylation, an addition to an oxo or a transfer of O.", "In 47 random cases with a rate, most of them small, a separate search from other random starts gave one over ten times higher in 1 (2%), by 300,000 times, and over ten times lower in 2.", "DFT refines only the potential's lowest saddle for a stage, unless that fails. "], "molecules": {"SiCl4": {"spin": "singlet", "reacting_bonds": ["Si–Cl 2.02 Å, order 1.25"], "charges_e": ["Si +0.34"], "dipole_D": 0.01, "symmetry_number": 12}, "CH3CH2OH": {"spin": "singlet", "reacting_bonds": ["H–O 0.96 Å, order 0.98"], "dipole_D": 1.66, "symmetry_number": 1}, "SiCl3OCH2CH3": {"spin": "singlet", "reacting_bonds": ["Si–O 1.61 Å, order 1.30"], "charges_e": ["Si +0.40"], "dipole_D": 2.22, "symmetry_number": 1}, "HCl": {"spin": "singlet", "reacting_bonds": ["H–Cl 1.28 Å, order 0.99"], "dipole_D": 1.26, "symmetry_number": 1}}, "reaction_enthalpy_at_298_K_kJ_mol": {"ωB97M-V": -32.6, "PW6B95-D3(BJ)": -29.8, "PBE0-D3(BJ)": -26.1, "r²SCAN-D4": -31.7, "CCSD(T)": -35.8, "range": "9.7 kJ/mol, 31% of their mean size", "signs": "agree"}, "of_which_zero_point_kJ_mol": -9.2, "reaction_entropy_at_298_K_J_mol_K": -6.1, "ωB97M-V_reaction_free_energy_at_1_bar_kJ_mol": {"100 °C": -29.7, "200 °C": -28.1, "300 °C": -26.5, "400 °C": -24.9}, "paths": [{"whole_spin": "singlet", "tries": 240, "path": "The lowest found. A lower one may exist.", "stages": [{"saddle_between": "the reactants' complex and the products' complex, by descents in DFT", "imaginary_mode_cm-1": "287i", "enthalpy_over_the_free_reactants_at_298_K_kJ_mol": {"ωB97M-V": 57.3, "PW6B95-D3(BJ)": 58.5, "PBE0-D3(BJ)": 54.3, "r²SCAN-D4": 50.9, "CCSD(T)": 64.5, "range": "13.6 kJ/mol, 24% of their mean size", "signs": "agree"}, "of_which_zero_point_kJ_mol": -1.9, "entropy_at_298_K_J_mol_K": -165.7, "parting": ["Si–Cl 2.59 Å, order 0.52", "H–O 1.09 Å, order 0.59"], "forming": ["Si–O 1.74 Å, order 0.88", "H–Cl 1.68 Å, order 0.40"], "charge_on_the_first_reactants_atoms_e": -0.24, "structure_Å": "Cl 0.00 0.00 0.00; Si 1.42 1.37 -0.43; Cl 2.67 1.96 1.04; Cl 0.25 3.08 -0.63; Cl 3.04 -0.62 -0.81; C 3.48 3.34 -2.38; H 3.73 4.14 -3.10; H 4.37 2.72 -2.22; H 3.19 3.82 -1.43; C 2.34 2.52 -2.94; H 1.41 3.10 -3.05; H 2.58 2.05 -3.91; O 2.01 1.39 -2.07; H 2.67 0.54 -1.98"}]}], "rates": {"°C": [100, 200, 300, 400], "log10_rate_constant_cm3_per_molecule_and_s": {"ωB97M-V": [-23.2, -21.4, -20.2, -19.3], "PW6B95-D3(BJ)": [-23.3, -21.5, -20.3, -19.4], "PBE0-D3(BJ)": [-22.7, -21.0, -19.9, -19.1], "r²SCAN-D4": [-22.3, -20.7, -19.6, -18.8], "CCSD(T)": [-24.2, -22.2, -20.8, -19.9], "range": [1.9, 1.5, 1.2, 1.1]}, "ωB97M-V_log10_chance_per_collision": [-13.7, -12.0, -10.8, -10.0], "ωB97M-V_limited_at_300_°C_by": "a saddle", "ωB97M-V_tunnelling_factor_at_the_highest_saddle": [1.1, 1.0, 1.0, 1.0]}, "doubts": ["Some of these results are doubtful; see the notes after them."], "notes_on_the_results": {"doubts": ["On the potential the singlet saddle's descent towards the reactants stops in a strained form, about 42 kJ/mol over them. The way between the two wasn't sought, so the barrier may be higher."]}, "run_times": ["search over shapes, conformers and spins, with the learned potential OrbMol-v2, 4 runs (2 to 12 atoms): 10 to 25 s each on 4 vCPUs (AMD EPYC, Intel Xeon).", "ωB97X-D3(BJ) relaxations and vibrations, and single points in four functionals, in PySCF, 2 runs (5 to 12 atoms): 105 to 612 s each on 8 vCPUs (AMD EPYC).", "ωB97X-D3(BJ) relaxations and vibrations, and single points in four functionals, in PySCF, 2 runs (2 to 9 atoms): 8 to 112 s each on 4 vCPUs (AMD EPYC, Intel Xeon).", "search for a reaction's path, with the learned potential OrbMol-v2, 2 runs (14 atoms): 386 to 545 s each on 16 vCPUs (AMD EPYC).", "ωB97X-D3(BJ) saddle search and vibrations, and single points in four functionals, in PySCF (14 atoms): 1,883 s on 8 vCPUs (AMD EPYC).", "CCSD(T) in a triple-zeta basis, and MP2 in that and a quadruple-zeta one, in PySCF, 2 runs (12 to 14 atoms): 1,511 to 2,702 s each on 16 vCPUs (AMD EPYC, Intel Xeon).", "CCSD(T) in a triple-zeta basis, and MP2 in that and a quadruple-zeta one, in PySCF (5 atoms): 164 s on 8 vCPUs (AMD EPYC).", "CCSD(T) in a triple-zeta basis, and MP2 in that and a quadruple-zeta one, in PySCF, 2 runs (2 to 9 atoms): 4 to 73 s each on 4 vCPUs (AMD EPYC, Intel Xeon)."]}